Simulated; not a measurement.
{"formula": "Y5In3S", "space_group": "P6_3/mcm", "property": "electron–phonon coupling and superconductivity", "method": {"name": "An attempt at harmonic phonons and their coupling to the electrons by linear response in r²SCAN, without spin–orbit coupling", "program": "dft", "known_error": "In our tests, several metals that have been made had an imaginary phonon in PBEsol, and of the 48 that didn't, three had one in r²SCAN."}, "notes": ["The run wasn't on the structure given, but on the one to which it relaxes again in r²SCAN without moments."], "caution": "The crystal's structure or ground state is in some doubt; see the notes after the results.", "values": {"electron_phonon_coupling_lambda": null, "superconducting_temperature_K": null}, "structure": {"cell": {"a": 9.137, "c": 6.677}, "sites": [["Y", "4d", "1/3", "2/3", 0], ["Y", "6g", 0.2421, 0, 0.25], ["In", "6g", 0.5955, 0, 0.25], ["S", "2b", 0, 0, 0]], "relaxed_in": "r²SCAN", "starting_structure": "a guess, made by putting other elements into another crystal's structure, and relaxing or resizing it with learned potentials"}, "ground_state": {"method": "r²SCAN", "program": "dft", "energy_above_hull_meV_per_atom": 0, "magnetic_order": "ferromagnetic", "kind_of_order_is_decided_in_this_method": false}, "notes_on_the_results": {"notes": ["No value is given. The ground state has moments, which a run in PBEsol didn't keep, and this calculation is of the crystal without them.", "In r²SCAN it has an imaginary harmonic phonon, of 3.0i meV at q = (0.5, 0, 0) in the reciprocal axes of the cell that is given. The crystal may distort, or be held by its atoms' own motion, or the functional may be wrong. A mode this small can also come from too few k-points. In that phonon, In has 63% of the atoms' mean square displacement and Y 32%. That displacement is 75% along c and 25% in the plane of a and b. Of the mean square motion between In and its nearest neighbours (Y), 2% is along the bonds and the rest across them.", "The remaining notes are on the crystal's structure and ground state.", "The magnetic order is undecided, since the lowest states are too close to rank with confidence. DFT often gives a metal weak moments that the real one lacks, so this one's may not be real."]}, "run_times": {"this_property": ["r²SCAN single point (18 atoms, 36 k-points): 17 s on 4 vCPUs (Intel Xeon).", "r²SCAN single point (18 atoms, 288 k-points): 14 s on 16 vCPUs (Intel Xeon).", "r²SCAN relaxation (18 atoms, 96 k-points, 5 steps): 14 s on 16 vCPUs (Intel Xeon).", "r²SCAN DFPT electron–phonon coupling with its ground state, Boltzmann resistivity and Eliashberg equations, stopped early after an imaginary phonon (18 atoms, 4×4×4 k-mesh, 2×2×2 q-mesh): 4.9 min on 60 vCPUs (Intel Xeon).", "Together these used 5.1 vCPU-hours."]}}